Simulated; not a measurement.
{"formula": "Rb3TaPoSe3", "space_group": "R3m", "property": "band gap", "method": {"name": "HSE06, without phonons or spin–orbit coupling, but for the values that name the coupling", "program": "dft", "known_error": "We have no test against measurement on compounds of Po or At, and in our tests on 56 of Tl, Pb or Bi, HSE06 without spin–orbit coupling missed the measured gap by 0.5 eV on average, and was usually too wide."}, "notes": ["The change that spin–orbit coupling makes to the gap is from HSE06 made self-consistent with it.", "In our tests on 16 gaps under 4 eV, HSE06 with the coupling was 0.2 eV narrower than measured on average, and it can be 1 eV narrower in an ionic crystal.", "Coordinates of k are in the reciprocal axes of the conventional cell.", "The remaining notes are on the crystal's structure and ground state.", "Nearly all the compounds of Po from which the hull is built are copies of like elements' compounds, so a missing competing phase is likelier than usual."], "structure": {"cell": {"a": 11.247, "c": 8.173}, "sites": [["Rb", "9b", 0.1478, 0.8522, 0], ["Ta", "3a", 0, 0, 0.6233], ["Po", "3a", 0, 0, 0.286], ["Se", "9b", 0.218, 0.782, 0.3899]], "relaxed_in": "r²SCAN+rVV10", "starting_structure": "a guess, made by putting other elements into another crystal's structure, with its cell estimated from like compounds, by learned potentials and a fit to DFT's volumes"}, "values": {"band_gap_eV": 2.77, "gap_type": "direct", "valence_top_at": "zone-boundary point k = (0, 1, 0.5)", "conduction_bottom_at": "zone-boundary point k = (0, 1, 0.5)", "least_direct_gap_eV": 2.77, "band_gap_with_spin_orbit_eV": 2.3, "least_direct_gap_with_spin_orbit_eV": 2.3}, "ground_state": {"method": "r²SCAN+rVV10", "program": "dft", "energy_above_hull_meV_per_atom": 37, "band_gap_eV": 2.28, "band_gap_with_spin_orbit_eV": 1.85, "magnetic_order": "none"}, "run_times": {"this_property": ["HSE06 single point with band energies, 2 runs (8 atoms, bands at 2 k-points): 40 s (28 k-points) and 49 s (3×3×3 k-mesh) on 16 vCPUs (Intel Xeon).", "HSE06+SOC single point with band energies (8 atoms, 3×3×3 k-mesh, bands at 2 k-points): 4.2 min on 16 vCPUs (Intel Xeon).", "Together these used 91 vCPU-minutes."]}}